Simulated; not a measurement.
{"series": "Paramagnetic pairs with Si on a site of C in 4H-SiC, at the charge -1", "what_changes": "its partner (a small v is a vacancy)", "about": "These values are gathered from the members' own records, and the series may have further members that aren't given here. A pair of members is compared in the methods that have both. The methods disagree on it if two put it in opposite orders, each by more than any stated margin, and it's otherwise too close to tell if one is within that margin. Signs are counted likewise. A percentage is null where the mean size is within the margin. Agreement between methods doesn't show that they're right.", "quantities": [{"quantity": "the principal hyperfine coupling of ¹³C, for the shell and along the axis where it's largest in HSE06, in MHz", "methods_and_checks": ["These are calculated by DFT in VASP, in HSE06, a dielectric-dependent PBE0, r²SCAN and PBEsol, all at HSE06's static structure, with no spin–orbit coupling. Even in the hybrids, a small isotropic part can be off by tens of per cent or more for that reason, as each record's tests on radicals show. Each cell has one k-point. For the same spin density a coupling goes as 1/S. Against measured couplings, HSE06's median error in size was 7% for nuclei other than transition-metal guests' own, which passed our check, and 39% for those, which missed it: d³ and d⁵ ions were too small, and the d⁷ and d⁸ ions of Co, Ni and Cu too large."], "members": [{"member": "Mg_Si, S = 1/2", "note": "on the quasi-cubic site of C and the quasi-cubic site of Si", "HSE06": 37.0, "DD-PBE0": 35.3, "r²SCAN": 40.8, "PBEsol": 31.8}, {"member": "O_i, S = 1/2", "note": "on the hexagonal site of C; never the lowest charge", "HSE06": 39.1, "DD-PBE0": 37.8, "r²SCAN": 43.3, "PBEsol": 35.1}, {"member": "Ti_Si, S = 1/2", "note": "on the quasi-cubic site of C and the quasi-cubic site of Si; the PAW file's error in its metal's a is large. In PBEsol this coupling differs between the one k-point and a mesh by 22% of the larger.", "HSE06": 22.7, "DD-PBE0": 27.1, "r²SCAN": 30.9, "PBEsol": 38.0}, {"member": "V_Si, S = 1", "note": "on the quasi-cubic site of C and the quasi-cubic site of Si", "HSE06": -12.6, "DD-PBE0": -11.6, "r²SCAN": -9.98, "PBEsol": -9.85}, {"member": "v_C, S = 1/2", "note": "on the quasi-cubic site of C and the quasi-cubic site of C", "HSE06": 64.5, "DD-PBE0": 62.3, "r²SCAN": 69.2, "PBEsol": 56.1}], "agreement": {"margin": 1.0, "all methods": {"on_each_member's_sign": {"agree": 5, "disagree": 0}, "on_each_pair's_order": {"agree": 8, "disagree": 2}}, "DD-PBE0 against HSE06": {"on_each_member's_sign": {"agree": 5, "disagree": 0}, "on_each_pair's_order": {"agree": 10, "disagree": 0}, "mean_difference": 0.04, "mean_absolute_difference_as_percent_of_the_mean_size": 6.0, "mean_absolute_difference_in_changes_between_members_as_percent_of_their_mean_size": 9.3}, "r²SCAN against HSE06": {"on_each_member's_sign": {"agree": 5, "disagree": 0}, "on_each_pair's_order": {"agree": 10, "disagree": 0}, "mean_difference": 4.7, "mean_absolute_difference_as_percent_of_the_mean_size": 13.4, "mean_absolute_difference_in_changes_between_members_as_percent_of_their_mean_size": 7.1}, "PBEsol against HSE06": {"on_each_member's_sign": {"agree": 5, "disagree": 0}, "on_each_pair's_order": {"agree": 8, "disagree": 2}, "mean_difference": 0.09, "mean_absolute_difference_as_percent_of_the_mean_size": 20.3, "mean_absolute_difference_in_changes_between_members_as_percent_of_their_mean_size": 32.4}}}, {"quantity": "the principal hyperfine coupling of ²⁹Si, for the shell and along the axis where it's largest in HSE06, in MHz", "methods_and_checks": ["These are calculated by DFT in VASP, in HSE06, a dielectric-dependent PBE0, r²SCAN and PBEsol, all at HSE06's static structure, with no spin–orbit coupling. Even in the hybrids, a small isotropic part can be off by tens of per cent or more for that reason, as each record's tests on radicals show. Each cell has one k-point. For the same spin density a coupling goes as 1/S. Against measured couplings, HSE06's median error in size was 7% for nuclei other than transition-metal guests' own, which passed our check, and 39% for those, which missed it: d³ and d⁵ ions were too small, and the d⁷ and d⁸ ions of Co, Ni and Cu too large."], "members": [{"member": "Mg_Si, S = 1/2", "note": "on the quasi-cubic site of C and the quasi-cubic site of Si", "HSE06": -416.0, "DD-PBE0": -395.0, "r²SCAN": -417.0, "PBEsol": -358.0}, {"member": "O_i, S = 1/2", "note": "on the hexagonal site of C; never the lowest charge", "HSE06": -238.0, "DD-PBE0": -228.0, "r²SCAN": -243.0, "PBEsol": -210.0}, {"member": "Ti_Si, S = 1/2", "note": "on the quasi-cubic site of C and the quasi-cubic site of Si; the PAW file's error in its metal's a is large", "HSE06": 28.9, "DD-PBE0": 24.8, "r²SCAN": 24.8, "PBEsol": 16.8}, {"member": "V_Si, S = 1", "note": "on the quasi-cubic site of C and the quasi-cubic site of Si", "HSE06": 39.4, "DD-PBE0": 35.2, "r²SCAN": 31.9, "PBEsol": 29.3}, {"member": "v_C, S = 1/2", "note": "on the quasi-cubic site of C and the quasi-cubic site of C", "HSE06": -451.0, "DD-PBE0": -430.0, "r²SCAN": -466.0, "PBEsol": -381.0}], "agreement": {"margin": 1.0, "all methods": {"on_each_member's_sign": {"agree": 5, "disagree": 0}, "on_each_pair's_order": {"agree": 10, "disagree": 0}}, "DD-PBE0 against HSE06": {"on_each_member's_sign": {"agree": 5, "disagree": 0}, "on_each_pair's_order": {"agree": 10, "disagree": 0}, "mean_difference": 8.74, "mean_absolute_difference_as_percent_of_the_mean_size": 5.1, "mean_absolute_difference_in_changes_between_members_as_percent_of_their_mean_size": 5.3}, "r²SCAN against HSE06": {"on_each_member's_sign": {"agree": 5, "disagree": 0}, "on_each_pair's_order": {"agree": 10, "disagree": 0}, "mean_difference": -6.52, "mean_absolute_difference_as_percent_of_the_mean_size": 2.8, "mean_absolute_difference_in_changes_between_members_as_percent_of_their_mean_size": 2.2}, "PBEsol against HSE06": {"on_each_member's_sign": {"agree": 5, "disagree": 0}, "on_each_pair's_order": {"agree": 10, "disagree": 0}, "mean_difference": 26.8, "mean_absolute_difference_as_percent_of_the_mean_size": 15.2, "mean_absolute_difference_in_changes_between_members_as_percent_of_their_mean_size": 16.3}}}]}